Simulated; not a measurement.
{"formula": "RaGdCl5", "space_group": "C2/c", "property": "Bader charges", "method": {"name": "r²SCAN+rVV10, with Bader's analysis of the density", "program": "our DFT code", "known_error": "In our tests on over 100 crystals, our DFT code's and VASP's mean charges of an element differed by 0.01 e in the median, and by about 0.3 e at most, in perchlorates, where our DFT code's match a calculation with all the electrons."}, "notes": ["A Bader charge is not an oxidation state: in a salt it's usually smaller, and in an alloy it also counts how the atoms share the space.", "Our own script averages the atoms' charges, and gives any maximum of the density on a bond between two like atoms of a non-metal or metalloid to those atoms.", "The values leave out spin–orbit coupling.", "The remaining notes are on the crystal's structure and ground state.", "Nearly all the compounds of Ra from which the hull is built are copies of like elements' compounds, so a missing competing phase is likelier than usual.", "The gap of a halide in r²SCAN+rVV10 is typically 25 to 35% too narrow, by our tests.", "With spin–orbit coupling a gap in r²SCAN+rVV10 is usually too narrow, so it needn't be nearer the real one than the gap without.", "r²SCAN+rVV10 can choose the wrong magnetic order, or give one to a crystal that really has none."], "caution": "The crystal's structure or ground state is in some doubt; see the notes after the results.", "structure": {"cell": {"a": 5.588, "b": 19.354, "c": 6.863, "beta": 92.55}, "sites": [["Ra", "4e", 0, 0.1707, 0.25], ["Gd", "4e", 0, 0.4233, 0.25], ["Cl", "4e", 0, 0.8721, 0.25], ["Cl", "8f", 0.0086, 0.3132, 0.998], ["Cl", "8f", 0.2443, 0.47, 0.5931]], "relaxed_in": "r²SCAN+rVV10", "starting_structure": "a guess, made by putting other elements into another crystal's structure, with its cell estimated from like compounds, by learned potentials and a fit to DFT's volumes"}, "values": {"mean_charges_e": {"Ra": 1.67, "Gd": 2.13, "Cl": -0.76}, "mean_basin_volumes_Å3": {"Ra": 29.4, "Gd": 15.9, "Cl": 28.0}}, "ground_state": {"method": "r²SCAN+rVV10", "program": "our DFT code", "energy_above_hull_meV_per_atom": 0, "magnetic_order": "ferromagnetic", "kind_of_order_is_decided_in_this_method": false}, "notes_on_the_results": {"notes": ["The remaining notes are on the crystal's structure and ground state.", "The magnetic order is undecided, since the lowest states are too close to rank with confidence."]}, "run_times": {"this_property": ["Our DFT code, r²SCAN+rVV10 single point with Bader charges (14 atoms, 144 k-points, spin-polarised): 2.1 min on 16 vCPUs (Intel Xeon)."]}}